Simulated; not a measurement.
{"title": "Electromigration through the bulk of NiSi: activation energies and diffusion coefficients", "crystal": {"formula": "NiSi", "structure": "MnP type", "space group": "Pnma (62)", "r²SCAN conventional cell's edges in Å, and its angles": [5.111, 3.344, 5.57, 90.0, 90.0, 90.0]}, "method": "Plane-wave PAW DFT in our DFT code, in a periodic cell of 96 sites, at the perfect crystal's lattice at 0 K, with no spin–orbit coupling or zero-point energy. The learned potential PET-MAD proposed the starting structures, and gives none of the values. Structures and vibrations are r²SCAN's, without spin, with 0.25 eV of Gaussian smearing and k-points about 0.22 Å⁻¹ apart. Energies are single points on an interpolated mesh that is three times as fine, extrapolated from 0.15 eV of smearing to none, each with a search for lower electronic and magnetic states at 0.32 Å⁻¹. PBEsol and RPBE take those structures, scaled to their own volumes of the crystal. The smooth cutoff's middle is 480 eV in r²SCAN and 360 eV in the others. Each energy is corrected to zero pressure, by r²SCAN's stress and bulk modulus. Saddles are from climbing-image elastic bands, and each carrier counts only the lowest routes that were found.", "lab_check": "This method missed its lab check. The main method differed from the measured values of 12 energies of vacancies' formation and migration by 12% on average; 5 elements' activation energies of self-diffusion by 3% on average; 5 elements' diffusion coefficients at high temperatures by a factor of 6.9 on average (all too low); 7 tracers' activation energies in compounds by 27% on average (5 too high); and 4 tracers' diffusion coefficients in compounds by a factor of 110 on average (all too low). Those are in Al, Co, Cu, Mo, MoSi2, Ni2Si, Ni3Al, NiAl, TiAl and W, and we found no firm value for Ru, Rh or Ir. Only the compounds' tracers were outside our limits. Compounds were taken as exactly stoichiometric, though a slight excess of one element can move their energies by more than these misses.", "our_tests": "In r²SCAN, in five or six crystals of high symmetry, cells of over twice the size moved 24 single defects' formation energies by 2% on average (0.13 eV at most), and 10 vacancies' barriers by 2% (0.08 eV). One of those cells' 9 searches for an interstitial missed its lowest form, by 0.2 eV. Denser k-points moved such energies by under 1% on average, and prefactors by up to threefold. A second search, on another potential, repeated 20 of 20 defects' barriers, and VASP's single points differed on 13 by under 1% on average (0.04 eV at most). A search can still miss a lower form or route. ", "about": "A current moves atoms by biasing their diffusion, and this gives that diffusion through the bulk, from the listed carriers alone. Their walks' count of parallel paths can be threefold off. A narrow line's surfaces and boundaries are usually faster. An activation energy is the slope of an Arrhenius plot at 300 °C, and includes the carrier's formation. An element's D is its drift speed under a unit force on its atoms, times kT. It counts only net transport. Cycles that swap like atoms add nothing to it, so a tracer can diffuse many times faster, with a lower activation energy. The faster element's drift first changes the composition, while a void needs whole formula units to leave, whose D is that with the composition kept. The divacancy has one vacancy of each element, and an antisite's vacancy is on the sites that the antisite has joined. Defects are dilute and in equilibrium, which a real film may be far from at 400 °C or less. All methods take their entropies from r²SCAN's classical harmonic vibrations, with any under 1.0 THz raised to that, and with an even thermal expansion to first order. Electrons' and spins' entropies are left out. A compound's formation energies are effective ones: the slope of the Arrhenius plot of a defect's number at 300 °C, at a fixed composition, which is about zero for the defect that holds an excess. An excess of either element is held in solution, though a real crystal may shed it as another phase. The temperatures stand for a working chip, an accelerated test and the hottest step in making its wiring, at zero pressure. The current's force isn't calculated here.", "carriers that rest as other defects, in r²SCAN": {"Ni antisite with a vacancy": "Ni vacancy and 2 × Ni on Si's site", "Si interstitial": "Si on Ni's site and Ni interstitial"}, "by composition": {"stoichiometric": {"along a": {"each carrier's activation energy at its limiting saddle, eV": {"Ni vacancy": {"r²SCAN": 3.88, "PBEsol": 3.8, "RPBE": 3.47}, "Si vacancy": {"r²SCAN": 2.92, "PBEsol": 3.16, "RPBE": 2.69}, "Ni antisite with a vacancy": {"r²SCAN": 4.75, "PBEsol": 5.05, "RPBE": 4.35}, "Si antisite with a vacancy": {"r²SCAN": 5.86, "PBEsol": 5.72, "RPBE": 5.26}, "divacancy": {"r²SCAN": 3.38, "PBEsol": 3.6, "RPBE": 3.06}, "Ni interstitial": {"r²SCAN": 3.43, "PBEsol": 3.37, "RPBE": 3.09}, "Si interstitial": {"r²SCAN": 4.59, "PBEsol": 4.54, "RPBE": 4.12}}, "Ni": {"set mainly, in r²SCAN at 300 °C, by the": "Ni interstitial", "shares in that control, as d ln D / d ln(the carrier's rate)": {"divacancy": 0.33, "Ni interstitial": 0.66}, "activation energy, eV": {"r²SCAN": 3.4, "PBEsol": 3.36, "RPBE": 3.08, "spread": "0.32 eV, or 10% of their mean size"}, "r²SCAN prefactor, cm²/s": 0.4, "r²SCAN activation volume, in atoms' volumes": 0.7, "log10 of D, in cm²/s": {"100 °C": {"r²SCAN": -46.3, "PBEsol": -45.8, "RPBE": -41.9, "spread": 4.4}, "300 °C": {"r²SCAN": -30.3, "PBEsol": -29.9, "RPBE": -27.4, "spread": 2.9}, "400 °C": {"r²SCAN": -25.9, "PBEsol": -25.5, "RPBE": -23.4, "spread": 2.5}}}, "Si": {"set mainly, in r²SCAN at 300 °C, by the": "Si vacancy", "activation energy, eV": {"r²SCAN": 2.93, "PBEsol": 3.18, "RPBE": 2.69, "spread": "0.49 eV, or 17% of their mean size"}, "r²SCAN prefactor, cm²/s": 0.09, "r²SCAN activation volume, in atoms' volumes": 1.24, "log10 of D, in cm²/s": {"100 °C": {"r²SCAN": -40.6, "PBEsol": -44.0, "RPBE": -37.4, "spread": 6.6}, "300 °C": {"r²SCAN": -26.8, "PBEsol": -29.0, "RPBE": -24.7, "spread": 4.3}, "400 °C": {"r²SCAN": -23.0, "PBEsol": -24.9, "RPBE": -21.2, "spread": 3.7}}}, "whole formula units": {"set mainly, in r²SCAN at 300 °C, by the": "Ni interstitial", "shares in that control, as d ln D / d ln(the carrier's rate)": {"divacancy": 0.33, "Ni interstitial": 0.66}, "activation energy, eV": {"r²SCAN": 3.4, "PBEsol": 3.34, "RPBE": 3.08, "spread": "0.32 eV, or 10% of their mean size"}, "r²SCAN prefactor, cm²/s": 0.8, "r²SCAN activation volume, in atoms' volumes": 0.7, "log10 of D, in cm²/s": {"100 °C": {"r²SCAN": -46.0, "PBEsol": -45.5, "RPBE": -41.6, "spread": 4.4}, "300 °C": {"r²SCAN": -30.0, "PBEsol": -29.7, "RPBE": -27.1, "spread": 2.9}, "400 °C": {"r²SCAN": -25.6, "PBEsol": -25.3, "RPBE": -23.1, "spread": 2.5}}}}, "along b": {"each carrier's activation energy at its limiting saddle, eV": {"Ni vacancy": {"r²SCAN": 3.46, "PBEsol": 3.33, "RPBE": 3.05}, "Si vacancy": {"r²SCAN": 2.37, "PBEsol": 2.54, "RPBE": 2.16}, "Ni antisite with a vacancy": {"r²SCAN": 3.91, "PBEsol": 4.08, "RPBE": 3.49}, "Si antisite with a vacancy": {"r²SCAN": 5.56, "PBEsol": 5.49, "RPBE": 4.98}, "divacancy": {"r²SCAN": 3.29, "PBEsol": 3.35, "RPBE": 2.95}, "Ni interstitial": {"r²SCAN": 3.39, "PBEsol": 3.29, "RPBE": 3.04}, "Si interstitial": {"r²SCAN": 4.04, "PBEsol": 4.0, "RPBE": 3.63}}, "Ni": {"set mainly, in r²SCAN at 300 °C, by the": "Ni interstitial", "shares in that control, as d ln D / d ln(the carrier's rate)": {"divacancy": 0.39, "Ni interstitial": 0.55}, "activation energy, eV": {"r²SCAN": 3.35, "PBEsol": 3.3, "RPBE": 3.01, "spread": "0.34 eV, or 11% of their mean size"}, "r²SCAN prefactor, cm²/s": 2.0, "r²SCAN activation volume, in atoms' volumes": 0.77, "log10 of D, in cm²/s": {"100 °C": {"r²SCAN": -44.9, "PBEsol": -44.0, "RPBE": -40.2, "spread": 4.7}, "300 °C": {"r²SCAN": -29.1, "PBEsol": -28.5, "RPBE": -26.1, "spread": 3.0}, "400 °C": {"r²SCAN": -24.7, "PBEsol": -24.1, "RPBE": -22.1, "spread": 2.6}}}, "Si": {"set mainly, in r²SCAN at 300 °C, by the": "Si vacancy", "activation energy, eV": {"r²SCAN": 2.37, "PBEsol": 2.54, "RPBE": 2.16, "spread": "0.38 eV, or 16% of their mean size"}, "r²SCAN prefactor, cm²/s": 0.005, "r²SCAN activation volume, in atoms' volumes": 0.93, "log10 of D, in cm²/s": {"100 °C": {"r²SCAN": -34.4, "PBEsol": -36.6, "RPBE": -31.5, "spread": 5.1}, "300 °C": {"r²SCAN": -23.2, "PBEsol": -24.6, "RPBE": -21.3, "spread": 3.3}, "400 °C": {"r²SCAN": -20.1, "PBEsol": -21.3, "RPBE": -18.5, "spread": 2.8}}}, "whole formula units": {"set mainly, in r²SCAN at 300 °C, by the": "Ni interstitial", "shares in that control, as d ln D / d ln(the carrier's rate)": {"divacancy": 0.39, "Ni interstitial": 0.55}, "activation energy, eV": {"r²SCAN": 3.35, "PBEsol": 3.3, "RPBE": 3.01, "spread": "0.34 eV, or 11% of their mean size"}, "r²SCAN prefactor, cm²/s": 5.0, "r²SCAN activation volume, in atoms' volumes": 0.77, "log10 of D, in cm²/s": {"100 °C": {"r²SCAN": -44.6, "PBEsol": -43.7, "RPBE": -39.9, "spread": 4.7}, "300 °C": {"r²SCAN": -28.8, "PBEsol": -28.2, "RPBE": -25.8, "spread": 3.0}, "400 °C": {"r²SCAN": -24.4, "PBEsol": -23.8, "RPBE": -21.8, "spread": 2.6}}}}, "along c": {"each carrier's activation energy at its limiting saddle, eV": {"Ni vacancy": {"r²SCAN": 3.88, "PBEsol": 3.8, "RPBE": 3.47}, "Si vacancy": {"r²SCAN": 2.92, "PBEsol": 3.16, "RPBE": 2.69}, "Ni antisite with a vacancy": {"r²SCAN": 4.86, "PBEsol": 5.08, "RPBE": 4.39}, "Si antisite with a vacancy": {"r²SCAN": 5.86, "PBEsol": 5.72, "RPBE": 5.26}, "divacancy": {"r²SCAN": 3.51, "PBEsol": 3.53, "RPBE": 3.09}, "Ni interstitial": {"r²SCAN": 3.39, "PBEsol": 3.29, "RPBE": 3.04}, "Si interstitial": {"r²SCAN": 4.04, "PBEsol": 4.0, "RPBE": 3.63}}, "Ni": {"set mainly, in r²SCAN at 300 °C, by the": "Ni interstitial", "activation energy, eV": {"r²SCAN": 3.39, "PBEsol": 3.29, "RPBE": 3.04, "spread": "0.35 eV, or 11% of their mean size"}, "r²SCAN prefactor, cm²/s": 6.0, "r²SCAN activation volume, in atoms' volumes": 0.62, "log10 of D, in cm²/s": {"100 °C": {"r²SCAN": -45.0, "PBEsol": -43.6, "RPBE": -40.3, "spread": 4.7}, "300 °C": {"r²SCAN": -29.0, "PBEsol": -28.1, "RPBE": -26.0, "spread": 3.0}, "400 °C": {"r²SCAN": -24.6, "PBEsol": -23.8, "RPBE": -22.0, "spread": 2.6}}}, "Si": {"set mainly, in r²SCAN at 300 °C, by the": "Si vacancy", "activation energy, eV": {"r²SCAN": 2.93, "PBEsol": 3.18, "RPBE": 2.69, "spread": "0.49 eV, or 17% of their mean size"}, "r²SCAN prefactor, cm²/s": 0.1, "r²SCAN activation volume, in atoms' volumes": 1.24, "log10 of D, in cm²/s": {"100 °C": {"r²SCAN": -40.5, "PBEsol": -43.9, "RPBE": -37.3, "spread": 6.6}, "300 °C": {"r²SCAN": -26.7, "PBEsol": -28.9, "RPBE": -24.6, "spread": 4.3}, "400 °C": {"r²SCAN": -22.9, "PBEsol": -24.8, "RPBE": -21.1, "spread": 3.7}}}, "whole formula units": {"set mainly, in r²SCAN at 300 °C, by the": "Ni interstitial", "activation energy, eV": {"r²SCAN": 3.39, "PBEsol": 3.19, "RPBE": 3.03, "spread": "0.36 eV, or 11% of their mean size"}, "r²SCAN prefactor, cm²/s": 10.0, "r²SCAN activation volume, in atoms' volumes": 0.62, "log10 of D, in cm²/s": {"100 °C": {"r²SCAN": -44.7, "PBEsol": -43.8, "RPBE": -40.0, "spread": 4.7}, "300 °C": {"r²SCAN": -28.7, "PBEsol": -28.7, "RPBE": -25.7, "spread": 3.0}, "400 °C": {"r²SCAN": -24.3, "PBEsol": -24.5, "RPBE": -21.7, "spread": 2.8}}}}}, "0.2 at.% more Ni": {"along a": {"each carrier's activation energy at its limiting saddle, eV": {"Ni vacancy": {"r²SCAN": 4.76, "PBEsol": 4.67, "RPBE": 4.26}, "Si vacancy": {"r²SCAN": 2.04, "PBEsol": 2.3, "RPBE": 1.9}, "Ni antisite with a vacancy": {"r²SCAN": 2.1, "PBEsol": 2.46, "RPBE": 1.99}, "Si antisite with a vacancy": {"r²SCAN": 8.5, "PBEsol": 8.31, "RPBE": 7.61}, "divacancy": {"r²SCAN": 3.38, "PBEsol": 3.6, "RPBE": 3.06}, "Ni interstitial": {"r²SCAN": 2.55, "PBEsol": 2.5, "RPBE": 2.31}, "Si interstitial": {"r²SCAN": 5.47, "PBEsol": 5.4, "RPBE": 4.91}}, "Ni": {"set mainly, in r²SCAN at 300 °C, by the": "Ni antisite with a vacancy", "activation energy, eV": {"r²SCAN": 2.14, "PBEsol": 2.49, "RPBE": 2.15, "spread": "0.35 eV, or 15% of their mean size"}, "r²SCAN prefactor, cm²/s": 0.0001, "r²SCAN activation volume, in atoms' volumes": 0.97, "log10 of D, in cm²/s": {"100 °C": {"r²SCAN": -32.9, "PBEsol": -35.3, "RPBE": -31.3, "spread": 4.0}, "300 °C": {"r²SCAN": -22.9, "PBEsol": -23.5, "RPBE": -21.6, "spread": 1.9}, "400 °C": {"r²SCAN": -20.0, "PBEsol": -20.3, "RPBE": -18.7, "spread": 1.6}}}, "Si": {"set mainly, in r²SCAN at 300 °C, by the": "Si vacancy", "activation energy, eV": {"r²SCAN": 2.05, "PBEsol": 2.31, "RPBE": 1.91, "spread": "0.41 eV, or 20% of their mean size"}, "r²SCAN prefactor, cm²/s": 0.006, "r²SCAN activation volume, in atoms' volumes": 1.02, "log10 of D, in cm²/s": {"100 °C": {"r²SCAN": -29.9, "PBEsol": -33.5, "RPBE": -28.0, "spread": 5.5}, "300 °C": {"r²SCAN": -20.3, "PBEsol": -22.6, "RPBE": -19.0, "spread": 3.6}, "400 °C": {"r²SCAN": -17.6, "PBEsol": -19.6, "RPBE": -16.5, "spread": 3.1}}}, "whole formula units": {"set mainly, in r²SCAN at 300 °C, by the": "Ni antisite with a vacancy", "activation energy, eV": {"r²SCAN": 2.14, "PBEsol": 2.47, "RPBE": 2.15, "spread": "0.33 eV, or 15% of their mean size"}, "r²SCAN prefactor, cm²/s": 0.0002, "r²SCAN activation volume, in atoms' volumes": 0.97, "log10 of D, in cm²/s": {"100 °C": {"r²SCAN": -32.6, "PBEsol": -35.0, "RPBE": -31.0, "spread": 4.0}, "300 °C": {"r²SCAN": -22.6, "PBEsol": -23.3, "RPBE": -21.3, "spread": 2.0}, "400 °C": {"r²SCAN": -19.8, "PBEsol": -20.1, "RPBE": -18.5, "spread": 1.6}}}}, "along b": {"each carrier's activation energy at its limiting saddle, eV": {"Ni vacancy": {"r²SCAN": 4.34, "PBEsol": 4.2, "RPBE": 3.83}, "Si vacancy": {"r²SCAN": 1.49, "PBEsol": 1.67, "RPBE": 1.37}, "Ni antisite with a vacancy": {"r²SCAN": 1.27, "PBEsol": 1.49, "RPBE": 1.14}, "Si antisite with a vacancy": {"r²SCAN": 8.2, "PBEsol": 8.08, "RPBE": 7.33}, "divacancy": {"r²SCAN": 3.29, "PBEsol": 3.35, "RPBE": 2.95}, "Ni interstitial": {"r²SCAN": 2.51, "PBEsol": 2.43, "RPBE": 2.26}, "Si interstitial": {"r²SCAN": 4.93, "PBEsol": 4.86, "RPBE": 4.41}}, "Ni": {"set mainly, in r²SCAN at 300 °C, by the": "Ni antisite with a vacancy", "activation energy, eV": {"r²SCAN": 1.24, "PBEsol": 1.47, "RPBE": 1.11, "spread": "0.36 eV, or 28% of their mean size"}, "r²SCAN prefactor, cm²/s": 3e-07, "r²SCAN activation volume, in atoms' volumes": 0.76, "log10 of D, in cm²/s": {"100 °C": {"r²SCAN": -23.3, "PBEsol": -26.3, "RPBE": -21.6, "spread": 4.7}, "300 °C": {"r²SCAN": -17.4, "PBEsol": -19.3, "RPBE": -16.3, "spread": 3.0}, "400 °C": {"r²SCAN": -15.8, "PBEsol": -17.4, "RPBE": -14.9, "spread": 2.5}}}, "Si": {"set mainly, in r²SCAN at 300 °C, by the": "Si vacancy", "shares in that control, as d ln D / d ln(the carrier's rate)": {"Si vacancy": 0.6, "Ni antisite with a vacancy": 0.4}, "activation energy, eV": {"r²SCAN": 1.39, "PBEsol": 1.62, "RPBE": 1.26, "spread": "0.36 eV, or 25% of their mean size"}, "r²SCAN prefactor, cm²/s": 6e-05, "r²SCAN activation volume, in atoms' volumes": 0.73, "log10 of D, in cm²/s": {"100 °C": {"r²SCAN": -22.7, "PBEsol": -25.5, "RPBE": -21.0, "spread": 4.5}, "300 °C": {"r²SCAN": -16.4, "PBEsol": -18.1, "RPBE": -15.4, "spread": 2.7}, "400 °C": {"r²SCAN": -14.6, "PBEsol": -16.0, "RPBE": -13.7, "spread": 2.3}}}, "whole formula units": {"set mainly, in r²SCAN at 300 °C, by the": "Si vacancy", "shares in that control, as d ln D / d ln(the carrier's rate)": {"Si vacancy": 0.6, "Ni antisite with a vacancy": 0.4}, "activation energy, eV": {"r²SCAN": 1.39, "PBEsol": 1.56, "RPBE": 1.27, "spread": "0.29 eV, or 21% of their mean size"}, "r²SCAN prefactor, cm²/s": 5e-06, "r²SCAN activation volume, in atoms' volumes": 0.73, "log10 of D, in cm²/s": {"100 °C": {"r²SCAN": -24.4, "PBEsol": -26.9, "RPBE": -22.7, "spread": 4.2}, "300 °C": {"r²SCAN": -17.5, "PBEsol": -19.3, "RPBE": -16.5, "spread": 2.8}, "400 °C": {"r²SCAN": -15.8, "PBEsol": -17.2, "RPBE": -14.8, "spread": 2.4}}}}, "along c": {"each carrier's activation energy at its limiting saddle, eV": {"Ni vacancy": {"r²SCAN": 4.76, "PBEsol": 4.67, "RPBE": 4.26}, "Si vacancy": {"r²SCAN": 2.04, "PBEsol": 2.3, "RPBE": 1.9}, "Ni antisite with a vacancy": {"r²SCAN": 2.22, "PBEsol": 2.49, "RPBE": 2.04}, "Si antisite with a vacancy": {"r²SCAN": 8.5, "PBEsol": 8.31, "RPBE": 7.61}, "divacancy": {"r²SCAN": 3.51, "PBEsol": 3.53, "RPBE": 3.09}, "Ni interstitial": {"r²SCAN": 2.51, "PBEsol": 2.43, "RPBE": 2.26}, "Si interstitial": {"r²SCAN": 4.93, "PBEsol": 4.86, "RPBE": 4.41}}, "Ni": {"set mainly, in r²SCAN at 300 °C, by the": "Ni interstitial", "activation energy, eV": {"r²SCAN": 2.49, "PBEsol": 2.43, "RPBE": 2.25, "spread": "0.24 eV, or 10% of their mean size"}, "r²SCAN prefactor, cm²/s": 0.3, "r²SCAN activation volume, in atoms' volumes": 0.44, "log10 of D, in cm²/s": {"100 °C": {"r²SCAN": -34.0, "PBEsol": -33.2, "RPBE": -30.9, "spread": 3.1}, "300 °C": {"r²SCAN": -22.5, "PBEsol": -21.8, "RPBE": -20.3, "spread": 2.2}, "400 °C": {"r²SCAN": -19.2, "PBEsol": -18.6, "RPBE": -17.3, "spread": 1.9}}}, "Si": {"set mainly, in r²SCAN at 300 °C, by the": "Si vacancy", "activation energy, eV": {"r²SCAN": 2.05, "PBEsol": 2.31, "RPBE": 1.91, "spread": "0.41 eV, or 20% of their mean size"}, "r²SCAN prefactor, cm²/s": 0.006, "r²SCAN activation volume, in atoms' volumes": 1.02, "log10 of D, in cm²/s": {"100 °C": {"r²SCAN": -29.9, "PBEsol": -33.5, "RPBE": -27.9, "spread": 5.6}, "300 °C": {"r²SCAN": -20.2, "PBEsol": -22.6, "RPBE": -18.9, "spread": 3.7}, "400 °C": {"r²SCAN": -17.5, "PBEsol": -19.5, "RPBE": -16.5, "spread": 3.0}}}, "whole formula units": {"set mainly, in r²SCAN at 300 °C, by the": "Ni interstitial", "activation energy, eV": {"r²SCAN": 2.49, "PBEsol": 2.33, "RPBE": 2.24, "spread": "0.25 eV, or 11% of their mean size"}, "r²SCAN prefactor, cm²/s": 0.5, "r²SCAN activation volume, in atoms' volumes": 0.45, "log10 of D, in cm²/s": {"100 °C": {"r²SCAN": -33.7, "PBEsol": -33.4, "RPBE": -30.6, "spread": 3.1}, "300 °C": {"r²SCAN": -22.2, "PBEsol": -22.3, "RPBE": -20.0, "spread": 2.3}, "400 °C": {"r²SCAN": -18.9, "PBEsol": -19.3, "RPBE": -17.1, "spread": 2.2}}}}}, "0.2 at.% more Si": {"along a": {"each carrier's activation energy at its limiting saddle, eV": {"Ni vacancy": {"r²SCAN": 2.67, "PBEsol": 2.61, "RPBE": 2.39}, "Si vacancy": {"r²SCAN": 4.13, "PBEsol": 4.35, "RPBE": 3.77}, "Ni antisite with a vacancy": {"r²SCAN": 8.38, "PBEsol": 8.62, "RPBE": 7.61}, "Si antisite with a vacancy": {"r²SCAN": 2.23, "PBEsol": 2.15, "RPBE": 1.99}, "divacancy": {"r²SCAN": 3.38, "PBEsol": 3.6, "RPBE": 3.06}, "Ni interstitial": {"r²SCAN": 4.64, "PBEsol": 4.56, "RPBE": 4.18}, "Si interstitial": {"r²SCAN": 3.38, "PBEsol": 3.35, "RPBE": 3.04}}, "Ni": {"set mainly, in r²SCAN at 300 °C, by the": "Si antisite with a vacancy", "activation energy, eV": {"r²SCAN": 2.26, "PBEsol": 2.16, "RPBE": 2.02, "spread": "0.24 eV, or 11% of their mean size"}, "r²SCAN prefactor, cm²/s": 0.0001, "r²SCAN activation volume, in atoms' volumes": 0.42, "log10 of D, in cm²/s": {"100 °C": {"r²SCAN": -34.4, "PBEsol": -33.4, "RPBE": -31.0, "spread": 3.4}, "300 °C": {"r²SCAN": -23.7, "PBEsol": -23.1, "RPBE": -21.4, "spread": 2.3}, "400 °C": {"r²SCAN": -20.8, "PBEsol": -20.2, "RPBE": -18.8, "spread": 2.0}}}, "Si": {"set mainly, in r²SCAN at 300 °C, by the": "Si antisite with a vacancy", "activation energy, eV": {"r²SCAN": 2.24, "PBEsol": 2.15, "RPBE": 2.0, "spread": "0.24 eV, or 11% of their mean size"}, "r²SCAN prefactor, cm²/s": 2e-05, "r²SCAN activation volume, in atoms' volumes": 0.41, "log10 of D, in cm²/s": {"100 °C": {"r²SCAN": -35.0, "PBEsol": -34.0, "RPBE": -31.6, "spread": 3.4}, "300 °C": {"r²SCAN": -24.3, "PBEsol": -23.7, "RPBE": -22.0, "spread": 2.3}, "400 °C": {"r²SCAN": -21.4, "PBEsol": -20.9, "RPBE": -19.4, "spread": 2.0}}}, "whole formula units": {"set mainly, in r²SCAN at 300 °C, by the": "Ni vacancy", "activation energy, eV": {"r²SCAN": 2.69, "PBEsol": 2.63, "RPBE": 2.39, "spread": "0.29 eV, or 11% of their mean size"}, "r²SCAN prefactor, cm²/s": 0.006, "r²SCAN activation volume, in atoms' volumes": 0.68, "log10 of D, in cm²/s": {"100 °C": {"r²SCAN": -38.6, "PBEsol": -37.8, "RPBE": -34.7, "spread": 3.9}, "300 °C": {"r²SCAN": -25.8, "PBEsol": -25.4, "RPBE": -23.4, "spread": 2.4}, "400 °C": {"r²SCAN": -22.3, "PBEsol": -21.9, "RPBE": -20.3, "spread": 2.0}}}}, "along b": {"each carrier's activation energy at its limiting saddle, eV": {"Ni vacancy": {"r²SCAN": 2.25, "PBEsol": 2.14, "RPBE": 1.96}, "Si vacancy": {"r²SCAN": 3.58, "PBEsol": 3.73, "RPBE": 3.24}, "Ni antisite with a vacancy": {"r²SCAN": 7.54, "PBEsol": 7.65, "RPBE": 6.75}, "Si antisite with a vacancy": {"r²SCAN": 1.93, "PBEsol": 1.92, "RPBE": 1.71}, "divacancy": {"r²SCAN": 3.29, "PBEsol": 3.35, "RPBE": 2.95}, "Ni interstitial": {"r²SCAN": 4.6, "PBEsol": 4.48, "RPBE": 4.13}, "Si interstitial": {"r²SCAN": 2.83, "PBEsol": 2.81, "RPBE": 2.54}}, "Ni": {"set mainly, in r²SCAN at 300 °C, by the": "Si antisite with a vacancy", "activation energy, eV": {"r²SCAN": 2.01, "PBEsol": 2.06, "RPBE": 1.85, "spread": "0.21 eV, or 10% of their mean size"}, "r²SCAN prefactor, cm²/s": 5e-05, "r²SCAN activation volume, in atoms' volumes": 0.57, "log10 of D, in cm²/s": {"100 °C": {"r²SCAN": -31.4, "PBEsol": -31.1, "RPBE": -28.4, "spread": 3.0}, "300 °C": {"r²SCAN": -22.0, "PBEsol": -21.5, "RPBE": -19.9, "spread": 2.1}, "400 °C": {"r²SCAN": -19.3, "PBEsol": -18.8, "RPBE": -17.4, "spread": 1.9}}}, "Si": {"set mainly, in r²SCAN at 300 °C, by the": "Si antisite with a vacancy", "activation energy, eV": {"r²SCAN": 1.95, "PBEsol": 1.94, "RPBE": 1.74, "spread": "0.21 eV, or 11% of their mean size"}, "r²SCAN prefactor, cm²/s": 3e-06, "r²SCAN activation volume, in atoms' volumes": 0.58, "log10 of D, in cm²/s": {"100 °C": {"r²SCAN": -32.0, "PBEsol": -31.8, "RPBE": -29.1, "spread": 2.9}, "300 °C": {"r²SCAN": -22.7, "PBEsol": -22.5, "RPBE": -20.8, "spread": 1.9}, "400 °C": {"r²SCAN": -20.2, "PBEsol": -20.0, "RPBE": -18.5, "spread": 1.7}}}, "whole formula units": {"set mainly, in r²SCAN at 300 °C, by the": "Ni vacancy", "activation energy, eV": {"r²SCAN": 2.21, "PBEsol": 2.06, "RPBE": 1.89, "spread": "0.32 eV, or 16% of their mean size"}, "r²SCAN prefactor, cm²/s": 0.0001, "r²SCAN activation volume, in atoms' volumes": 0.53, "log10 of D, in cm²/s": {"100 °C": {"r²SCAN": -33.9, "PBEsol": -32.6, "RPBE": -30.1, "spread": 3.8}, "300 °C": {"r²SCAN": -23.3, "PBEsol": -22.6, "RPBE": -21.0, "spread": 2.3}, "400 °C": {"r²SCAN": -20.5, "PBEsol": -19.9, "RPBE": -18.5, "spread": 2.0}}}}, "along c": {"each carrier's activation energy at its limiting saddle, eV": {"Ni vacancy": {"r²SCAN": 2.67, "PBEsol": 2.61, "RPBE": 2.39}, "Si vacancy": {"r²SCAN": 4.13, "PBEsol": 4.35, "RPBE": 3.77}, "Ni antisite with a vacancy": {"r²SCAN": 8.49, "PBEsol": 8.65, "RPBE": 7.66}, "Si antisite with a vacancy": {"r²SCAN": 2.23, "PBEsol": 2.15, "RPBE": 1.99}, "divacancy": {"r²SCAN": 3.51, "PBEsol": 3.53, "RPBE": 3.09}, "Ni interstitial": {"r²SCAN": 4.6, "PBEsol": 4.48, "RPBE": 4.13}, "Si interstitial": {"r²SCAN": 2.83, "PBEsol": 2.81, "RPBE": 2.54}}, "Ni": {"set mainly, in r²SCAN at 300 °C, by the": "Si antisite with a vacancy", "activation energy, eV": {"r²SCAN": 2.26, "PBEsol": 2.16, "RPBE": 2.02, "spread": "0.24 eV, or 11% of their mean size"}, "r²SCAN prefactor, cm²/s": 0.0002, "r²SCAN activation volume, in atoms' volumes": 0.42, "log10 of D, in cm²/s": {"100 °C": {"r²SCAN": -34.4, "PBEsol": -33.3, "RPBE": -31.0, "spread": 3.4}, "300 °C": {"r²SCAN": -23.6, "PBEsol": -23.0, "RPBE": -21.3, "spread": 2.3}, "400 °C": {"r²SCAN": -20.7, "PBEsol": -20.2, "RPBE": -18.7, "spread": 2.0}}}, "Si": {"set mainly, in r²SCAN at 300 °C, by the": "Si antisite with a vacancy", "activation energy, eV": {"r²SCAN": 2.27, "PBEsol": 2.16, "RPBE": 2.04, "spread": "0.22 eV, or 10% of their mean size"}, "r²SCAN prefactor, cm²/s": 5e-05, "r²SCAN activation volume, in atoms' volumes": 0.4, "log10 of D, in cm²/s": {"100 °C": {"r²SCAN": -35.0, "PBEsol": -34.0, "RPBE": -31.6, "spread": 3.4}, "300 °C": {"r²SCAN": -24.2, "PBEsol": -23.6, "RPBE": -21.9, "spread": 2.3}, "400 °C": {"r²SCAN": -21.2, "PBEsol": -20.8, "RPBE": -19.2, "spread": 2.0}}}, "whole formula units": {"set mainly, in r²SCAN at 300 °C, by the": "Si interstitial", "shares in that control, as d ln D / d ln(the carrier's rate)": {"Ni vacancy": 0.45, "Si interstitial": 0.55}, "activation energy, eV": {"r²SCAN": 2.77, "PBEsol": 2.7, "RPBE": 2.49, "spread": "0.28 eV, or 11% of their mean size"}, "r²SCAN prefactor, cm²/s": 0.09, "r²SCAN activation volume, in atoms' volumes": 0.4, "log10 of D, in cm²/s": {"100 °C": {"r²SCAN": -38.4, "PBEsol": -37.7, "RPBE": -34.5, "spread": 3.9}, "300 °C": {"r²SCAN": -25.4, "PBEsol": -25.1, "RPBE": -22.9, "spread": 2.5}, "400 °C": {"r²SCAN": -21.8, "PBEsol": -21.5, "RPBE": -19.6, "spread": 2.2}}}}}}, "for reference, copper, calculated alike": {"set mainly, in r²SCAN at 300 °C, by the": "Cu vacancy", "activation energy, eV": {"r²SCAN": 1.96, "PBEsol": 2.07, "RPBE": 1.68, "spread": "0.39 eV, or 20% of their mean size"}, "r²SCAN prefactor, cm²/s": 0.05, "r²SCAN activation volume, in atoms' volumes": 0.83, "log10 of D, in cm²/s": {"100 °C": {"r²SCAN": -27.8, "PBEsol": -29.3, "RPBE": -24.1, "spread": 5.2}, "300 °C": {"r²SCAN": -18.6, "PBEsol": -19.5, "RPBE": -16.1, "spread": 3.4}, "400 °C": {"r²SCAN": -16.0, "PBEsol": -16.8, "RPBE": -13.9, "spread": 2.9}}}, "doubts": ["Some of these results are doubtful; see the notes after them."], "notes_on_the_results": {"doubts": ["For the Ni antisite with a vacancy: The potential's search left paths untried or unsettled that might be lower.", "For the Si antisite with a vacancy: The potential's search left paths untried or unsettled that might be lower.", "For the Si interstitial: The potential's search left paths untried or unsettled that might be lower."]}}